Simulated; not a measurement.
{"property": "how strain changes a point defect's energies", "host": "wurtzite AlN", "formula": "AlN", "defect": "Li on a site of Al paired with O on a site of N", "symbol": "Li_Al–O_N", "method": "Plane-wave PAW DFT, in a supercell of 300 sites with one k-point at Γ, Gaussian smearing of 0.01 eV and no symmetry, at 0 K and without vibrations, dispersion or spin–orbit coupling. Each charge starts from its own lowest site, structure and spin, which a search of many sites, rebonded shapes and random moves had found in r²SCAN and HSE06, without strain and with an older build. HSE06 relaxed the atoms to 0.005 eV/Å without strain, and to 0.01 at each strain of the series. DD-r²SCAN and r²SCAN each moved the atoms again, without strain. Each method has its own lattice and elastic constants, and its cutoff's middle is 510 eV in HSE06, 570 eV in DD-r²SCAN and 570 eV in r²SCAN. DD-r²SCAN is a dielectric-dependent global hybrid on r²SCAN, whose 23.6% of exact exchange is the inverse of r²SCAN's optical permittivity. G₀W₀ gives only the slope of the host's gap, on r²SCAN's orbitals and lattice and among 6×6×2 k-points, and warned that its gap or screening isn't converged. Each relaxed cell was searched for lower electronic states, with an open shell's net spin held. A strained one starts from the unstrained structure and magnetic order, so another form may come lower under strain. Dipoles come from the stress less the perfect supercell's, averaged over the defect's own symmetry. Charged formation energies have Kumagai and Oba's correction, with r²SCAN's static permittivity and its slope in the strain. Their dipoles take the band edge's own slope, in place of the program's estimated offset.", "known_error": "Against measurements, and as a share of their mean size, HSE06 missed the volumes of 12 dopants in Si, Ge, GaAs and diamond by 20% on average, the pressure shifts of 16 levels in Si, Ge, GaAs and InP by 19%, and the traceless dipoles of 6 defects in Si and diamond by 26%, with every clear sign right. Most of those levels' shifts are largely the band's own. No other host was checked, and so no oxide or nitride.", "definitions": "Strain and stress are positive in tension. The conventional cell's a lies along x and its b in the plane of x and y, and tensors are listed as xx, yy, zz, yz, xz and xy. The elastic dipole is minus the formation energy's slope in the strain, with the atoms' chemical potentials fixed. The relaxation volume is that energy's slope in the pressure, where 1 Å³ is 6.24 meV/GPa. It's the crystal's change of volume at a fixed number of sites. An atom's listed neighbours are only its nearest, and may leave out bonds that are over about a tenth longer. A charged defect's values depend on where its electrons go, and have the Fermi level tied to the valence band's top unless they name the conduction band. Where a strain splits either edge, dipoles and slopes take its mean, while the series takes the highest valence state and the lowest conduction one. Under biaxial strain the crystal is a film on the named plane with a free face, and under uniaxial stress a bar along the named direction with free sides, both by linear elasticity. Slopes are for the printed orientation under each equivalent plane or direction. The series takes at each sign the one that lowers the energy most, as if the defect could turn. Each charge is oriented and turned by itself, so the difference of two charges' printed slopes needn't be a level's. The values hold only for the printed form and its copies under the host's symmetry. Any form on an unlike site or along an unlike bond (basal instead of along c, or the reverse) wasn't strained, though it can lie close in energy and have slopes of the other sign.", "notes": ["At the charge +1: Another spin lay close in the search, so the spin is uncertain."], "host_crystal": {"space_group": "P6_3mc", "a_b_c_Å": {"HSE06": [3.105, 3.105, 4.968], "DD-r²SCAN": [3.094, 3.094, 4.951], "r²SCAN": [3.107, 3.107, 4.979]}, "volume_per_atom_Å3": {"HSE06": 10.37, "DD-r²SCAN": 10.26, "r²SCAN": 10.41}, "bulk_modulus_GPa": {"HSE06": 212, "DD-r²SCAN": 220, "r²SCAN": 210}, "elastic_constants_in_HSE06_GPa": {"C11": 406, "C12": 140, "C13": 110, "C33": 381, "C44": 123, "C66": 133}, "band_gap_eV": {"HSE06": 5.62, "DD-r²SCAN": 6.79, "r²SCAN": 4.91}, "gap_under_pressure_meV_per_GPa": {"HSE06": 43.7, "DD-r²SCAN": 43.8, "r²SCAN": 42.1, "G₀W₀": 47.5}, "dipole_to_add_per_unit_charge_for_the_conduction_band_in_HSE06_eV": [12.2, 12.2, 4.4, 0.0, 0.0, 0.0]}, "states": [{"charge": 1, "net_spin_μB": 2, "structure_in_HSE06": {"point_group_within_0.04_Å": "m", "in_words": "One Li has 1 O at 1.94 Å, 1 N at 1.98 Å and 2 N at 2.16 Å, and lies on a site of Al, which in the perfect crystal has 4 neighbours at a mean 1.89 Å. One O has 3 Al at 1.87 to 1.88 Å and 1 Li at 1.94 Å, and lies 0.19 Å from a site of N, which in the perfect crystal has 4 neighbours at a mean 1.89 Å. The largest moments, in μB, are 0.65 on N, 0.65 on N and 0.14 on N.", "nearest_atoms_Å": ["Li -0.79 0.46 0.31", "O 0.79 -0.46 -0.31", "Al 2.24 0.52 0.35", "Al 0.67 -2.20 0.35", "Al 0.67 -0.39 -2.18", "N -0.93 0.53 2.29", "N -2.65 -0.47 -0.30", "N -0.92 2.53 -0.30"]}, "Bader_charges_and_volumes_in_HSE06": "Li +0.88 e and 3.1 Å³; O -1.77 e and 15.2 Å³; the perfect host's Al +2.48 e and 3.7 Å³; the perfect host's N -2.48 e and 17.0 Å³", "elastic_dipole_eV": {"HSE06": [2.4, 0.3, 7.5, 0.8, -1.3, -1.8], "DD-r²SCAN": [2.3, 0.3, 8.2, 0.7, -1.2, -1.8], "r²SCAN": [2.4, -0.4, 6.2, 0.8, -1.5, -2.4]}, "relaxation_volume_Å3": {"HSE06": 2.8, "DD-r²SCAN": 2.8, "r²SCAN": 2.3}, "relaxation_volume_with_the_Fermi_level_at_the_conduction_band_Å3": {"HSE06": 9.8, "DD-r²SCAN": 9.9, "r²SCAN": 9.0}, "slopes_of_the_formation_energy": {"meV_per_%_of_biaxial_strain": {"(0 0 1)": {"HSE06": 16, "DD-r²SCAN": 20, "r²SCAN": 14}}, "meV_per_%_of_strain_under_uniaxial_stress": {"[1 0 0], [0 1 0]": {"HSE06": -8, "DD-r²SCAN": -6, "r²SCAN": -13}, "[1 1 0]": {"HSE06": 33, "DD-r²SCAN": 33, "r²SCAN": 41}}}}, {"charge": 0, "net_spin_μB": 1, "structure_in_HSE06": {"point_group_within_0.04_Å": "m", "in_words": "One O has 3 Al at 1.85 to 1.88 Å and 1 Li at 2.03 Å, and lies 0.19 Å from a site of N, which in the perfect crystal has 4 neighbours at a mean 1.89 Å. One Li has 2 N at 1.92 Å and 1 O at 2.03 Å, and lies 0.22 Å from a site of Al, which in the perfect crystal has 4 neighbours at a mean 1.89 Å. The largest moments, in μB, are 0.64 on N.", "nearest_atoms_Å": ["Li 0.86 0.50 0.22", "O -0.86 -0.50 -0.21", "Al -0.71 -2.23 0.42", "Al -2.29 0.50 0.42", "Al -0.72 -0.41 -2.09", "N 2.48 -0.47 -0.15", "N 0.84 2.38 -0.15", "N 0.85 0.49 2.56"]}, "Bader_charges_and_volumes_in_HSE06": "O -1.76 e and 15.2 Å³; Li +0.87 e and 3.0 Å³", "elastic_dipole_eV": {"HSE06": [4.4, 4.0, -0.8, 0.7, 1.2, 0.4], "DD-r²SCAN": [4.4, 4.0, -0.7, 0.7, 1.2, 0.4], "r²SCAN": [4.1, 3.8, -1.7, 0.8, 1.4, 0.3]}, "relaxation_volume_Å3": {"HSE06": 1.8, "DD-r²SCAN": 1.7, "r²SCAN": 1.4}, "slopes_of_the_formation_energy": {"meV_per_%_of_biaxial_strain": {"(0 0 1)": {"HSE06": -88, "DD-r²SCAN": -88, "r²SCAN": -89}}, "meV_per_%_of_strain_under_uniaxial_stress": {"[1 0 0], [1 1 0]": {"HSE06": -34, "DD-r²SCAN": -34, "r²SCAN": -34}, "[0 1 0]": {"HSE06": -26, "DD-r²SCAN": -26, "r²SCAN": -27}}}}, {"charge": -1, "net_spin_μB": 0, "structure_in_HSE06": {"point_group_within_0.1_Å": "m", "in_words": "One Li has 3 N at 1.98 to 2.01 Å and 1 O at 2.18 Å, and lies on a site of Al, which in the perfect crystal has 4 neighbours at a mean 1.89 Å. One O has 3 Al at 1.84 to 1.86 Å and 1 Li at 2.18 Å, and lies 0.21 Å from a site of N, which in the perfect crystal has 4 neighbours at a mean 1.89 Å.", "nearest_atoms_Å": ["Li -0.90 0.52 0.35", "O 0.90 -0.52 -0.34", "Al 2.30 0.48 0.32", "Al 0.73 -2.23 0.32", "Al 0.72 -0.42 -2.19", "N -2.47 -0.48 -0.30", "N -0.82 2.38 -0.30", "N -0.82 0.47 2.35"]}, "Bader_charges_and_volumes_in_HSE06": "Li +0.87 e and 2.9 Å³; O -1.76 e and 15.3 Å³", "elastic_dipole_eV": {"HSE06": [6.7, 6.0, -5.3, 0.3, -0.5, -0.6], "DD-r²SCAN": [6.8, 6.1, -5.5, 0.3, -0.4, -0.6], "r²SCAN": [6.5, 5.8, -5.5, 0.2, -0.4, -0.6]}, "relaxation_volume_Å3": {"HSE06": 1.5, "DD-r²SCAN": 1.4, "r²SCAN": 1.3}, "relaxation_volume_with_the_Fermi_level_at_the_conduction_band_Å3": {"HSE06": -5.5, "DD-r²SCAN": -5.6, "r²SCAN": -5.4}, "slopes_of_the_formation_energy": {"meV_per_%_of_biaxial_strain": {"(0 0 1)": {"HSE06": -158, "DD-r²SCAN": -160, "r²SCAN": -153}}, "meV_per_%_of_strain_under_uniaxial_stress": {"[1 0 0], [0 1 0]": {"HSE06": -61, "DD-r²SCAN": -62, "r²SCAN": -59}, "[1 1 0]": {"HSE06": -46, "DD-r²SCAN": -47, "r²SCAN": -46}}}}], "levels": [{"transition": "(+1/0)", "above_the_valence_band_eV": {"HSE06": 0.54, "DD-r²SCAN": 1.07, "r²SCAN": 0.14}, "growth_of_its_distance_from_the_valence_band_meV_per_GPa": {"HSE06": -6, "DD-r²SCAN": -7, "r²SCAN": -5}, "growth_of_its_distance_from_the_conduction_band_meV_per_GPa": {"HSE06": 50, "DD-r²SCAN": 51, "r²SCAN": 47}}, {"transition": "(0/-1)", "above_the_valence_band_eV": {"HSE06": 1.23, "DD-r²SCAN": 1.76, "r²SCAN": 0.8}, "growth_of_its_distance_from_the_valence_band_meV_per_GPa": {"HSE06": -2, "DD-r²SCAN": -2, "r²SCAN": 0}, "growth_of_its_distance_from_the_conduction_band_meV_per_GPa": {"HSE06": 45, "DD-r²SCAN": 46, "r²SCAN": 42}}], "agreement_of_the_methods": "Each of the defect's volumes and slopes has 3 methods. Of the 17 that aren't close to zero, they agree on every sign, and their range is a median 7% of the largest size. They agree on the order of the charges' volumes.", "series_in_HSE06": {"hydrostatic_pressure": {"volume_change_%": [-1.5, 0.0, 1.5], "pressure_GPa": [3.27, 0.0, -3.08], "band_gap_eV": [5.761, 5.623, 5.485], "charge_+1": {"change_in_formation_energy_meV": [51, 0, -59], "the_same_at_the_conduction_band_meV": [189, 0, -196], "mean_distance_from_Li_to_its_1_nearest_O_Å": [1.918, 1.935, 1.951], "mean_distance_from_O_to_its_3_nearest_Al_Å": [1.863, 1.872, 1.882]}, "charge_0": {"change_in_formation_energy_meV": [30, 0, -39], "mean_distance_from_O_to_its_3_nearest_Al_Å": [1.854, 1.863, 1.871], "mean_distance_from_Li_to_its_2_nearest_N_Å": [1.909, 1.922, 1.933]}, "charge_-1": {"change_in_formation_energy_meV": [24, 0, -33], "mean_distance_from_Li_to_its_3_nearest_N_Å": [1.97, 1.986, 2.002], "mean_distance_from_O_to_its_3_nearest_Al_Å": [1.841, 1.849, 1.856]}, "(+1/0)_above_the_valence_band_eV": [0.519, 0.539, 0.559], "(0/-1)_above_the_valence_band_eV": [1.224, 1.23, 1.236]}, "biaxial_strain_on_(0 0 1)": {"strain_%": [-2.0, -1.0, 0.0, 1.0, 2.0], "stress_GPa": [-10.51, -5.05, 0.0, 4.65, 8.92], "volume_change_per_unit_strain": 1.42, "band_gap_eV": [6.014, 5.84, 5.623, 5.405, 5.189], "rise_of_the_valence_top_beyond_its_mean_slope_meV": [28, -2, 0, -4, -15], "charge_+1": {"change_in_formation_energy_meV": [-57, -31, 0, 0, -27], "the_same_at_the_conduction_band_meV": [335, 186, 0, -217, -461], "mean_distance_from_Li_to_its_1_nearest_O_Å": [1.909, 1.921, 1.935, 1.95, 1.967], "mean_distance_from_O_to_its_3_nearest_Al_Å": [1.859, 1.865, 1.872, 1.879, 1.886]}, "charge_0": {"change_in_formation_energy_meV": [146, 81, 0, -95, -204], "mean_distance_from_O_to_its_3_nearest_Al_Å": [1.849, 1.856, 1.863, 1.869, 1.875], "mean_distance_from_Li_to_its_2_nearest_N_Å": [1.884, 1.902, 1.922, 1.941, 1.961]}, "charge_-1": {"change_in_formation_energy_meV": [248, 150, 0, -163, -338], "mean_distance_from_Li_to_its_3_nearest_N_Å": [1.958, 1.972, 1.986, 2.001, 2.016], "mean_distance_from_O_to_its_3_nearest_Al_Å": [1.837, 1.843, 1.849, 1.855, 1.861]}, "(+1/0)_above_the_valence_band_eV": [0.742, 0.651, 0.539, 0.444, 0.363], "(0/-1)_above_the_valence_band_eV": [1.332, 1.299, 1.23, 1.162, 1.096]}, "uniaxial_stress_along_[1 0 0]_unless_another_is_named": {"strain_%": [-1.0, 0.0, 1.0], "stress_GPa": [-3.53, 0.0, 3.35], "volume_change_per_unit_strain": 0.51, "band_gap_eV": [5.698, 5.623, 5.544], "charge_+1": {"direction": ["[1 1 0]", null, "[1 0 0]"], "change_in_formation_energy_meV": [-40, 0, -13], "the_same_at_the_conduction_band_meV": [36, 0, -91], "mean_distance_from_Li_to_its_1_nearest_O_Å": [1.931, 1.935, 1.941], "mean_distance_from_O_to_its_3_nearest_Al_Å": [1.867, 1.872, 1.873]}, "charge_0": {"direction": ["[0 1 0]", null, "[1 0 0]"], "change_in_formation_energy_meV": [23, 0, -37], "mean_distance_from_O_to_its_3_nearest_Al_Å": [1.858, 1.863, 1.864], "mean_distance_from_Li_to_its_2_nearest_N_Å": [1.913, 1.922, 1.928]}, "charge_-1": {"direction": ["[1 1 0]", null, "[1 0 0]"], "change_in_formation_energy_meV": [43, 0, -64], "mean_distance_from_Li_to_its_3_nearest_N_Å": [1.979, 1.986, 1.99], "mean_distance_from_O_to_its_3_nearest_Al_Å": [1.844, 1.849, 1.849]}, "(+1/0)_above_the_valence_band_eV": [0.602, 0.539, 0.515], "(0/-1)_above_the_valence_band_eV": [1.25, 1.23, 1.203]}}, "run_times": ["HSE06 relaxation and search for lower states of the perfect supercell, in the DFT code (300 atoms): 30 s on one H100.", "HSE06 relaxation and search for lower states, in the DFT code, 3 runs (300 atoms): 35 to 52 s each on one H100.", "HSE06 relaxations and searches for lower states under strain of the perfect supercell, in the DFT code, 5 runs (300 atoms): 50 to 97 s each on one H200.", "HSE06 relaxations and searches for lower states under strain, in the DFT code, 3 runs (300 atoms): 197 to 237 s each on one H100.", "DD-r²SCAN relaxation and search for lower states of the perfect supercell, in the DFT code (300 atoms): 43 s on one H200.", "DD-r²SCAN relaxation and search for lower states, in the DFT code, 3 runs (300 atoms): 43 to 51 s each on one H100.", "r²SCAN relaxation and search for lower states of the perfect supercell, in the DFT code (300 atoms): 66 s on 16 vCPUs (AMD EPYC).", "r²SCAN relaxation and search for lower states, in the DFT code, 3 runs (300 atoms): 111 to 501 s each on 16 vCPUs (AMD EPYC, Intel Xeon)."]}